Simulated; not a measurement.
{"property": "how strain changes a point defect's energies", "host": "β-Si3N4", "formula": "Si3N4", "defect": "C on a site of N paired with Ge on a site of Si", "symbol": "C_N–Ge_Si", "method": "Plane-wave PAW DFT, in a supercell of 168 sites with one k-point away from Γ, Gaussian smearing of 0.01 eV and no symmetry, at 0 K and without vibrations, dispersion or spin–orbit coupling. Each charge starts from its own lowest site, structure and spin, which a search of many sites, rebonded shapes and random moves had found in r²SCAN and HSE06, without strain and with an older build. HSE06 relaxed the atoms to 0.005 eV/Å without strain, and to 0.01 at each strain of the series. DD-r²SCAN and r²SCAN each moved the atoms again, without strain. Each method has its own lattice and elastic constants, and its cutoff's middle is 510 eV in HSE06, 570 eV in DD-r²SCAN and 570 eV in r²SCAN. DD-r²SCAN is a dielectric-dependent global hybrid on r²SCAN, whose 24.8% of exact exchange is the inverse of r²SCAN's optical permittivity. Each relaxed cell was searched for lower electronic states, with an open shell's net spin held. A strained one starts from the unstrained structure and magnetic order, so another form may come lower under strain. Dipoles come from the stress less the perfect supercell's, averaged over the defect's own symmetry. Charged formation energies have Kumagai and Oba's correction, with r²SCAN's static permittivity and its slope in the strain. Their dipoles take the band edge's own slope, in place of the program's estimated offset.", "known_error": "Against measurements, and as a share of their mean size, HSE06 missed the volumes of 12 dopants in Si, Ge, GaAs and diamond by 20% on average, the pressure shifts of 16 levels in Si, Ge, GaAs and InP by 19%, and the traceless dipoles of 6 defects in Si and diamond by 26%, with every clear sign right. Most of those levels' shifts are largely the band's own. No other host was checked, and so no oxide or nitride.", "definitions": "Strain and stress are positive in tension. The conventional cell's a lies along x and its b in the plane of x and y, and tensors are listed as xx, yy, zz, yz, xz and xy. The elastic dipole is minus the formation energy's slope in the strain, with the atoms' chemical potentials fixed. The relaxation volume is that energy's slope in the pressure, where 1 Å³ is 6.24 meV/GPa. It's the crystal's change of volume at a fixed number of sites. An atom's listed neighbours are only its nearest, and may leave out bonds that are over about a tenth longer. A charged defect's values depend on where its electrons go, and have the Fermi level tied to the valence band's top unless they name the conduction band. Where a strain splits either edge, dipoles and slopes take its mean, while the series takes the highest valence state and the lowest conduction one. Under biaxial strain the crystal is a film on the named plane with a free face, and under uniaxial stress a bar along the named direction with free sides, both by linear elasticity. Slopes are for the printed orientation under each equivalent plane or direction. The series takes at each sign the one that lowers the energy most, as if the defect could turn. Each charge is oriented and turned by itself, so the difference of two charges' printed slopes needn't be a level's. The values hold only for the printed form and its copies under the host's symmetry. Any form on an unlike site or along an unlike bond wasn't strained, though it can lie close in energy and have slopes of the other sign.", "notes": ["By the search it can also take the charge -3, at which it wasn't strained.", "All the methods share a supercell and k-point that needn't have the host's symmetry. Where an unpaired electron has nearly equal orbitals to choose from, that can pick one or turn the dipole."], "host_crystal": {"space_group": "P6_3/m", "a_b_c_Å": {"HSE06": [7.598, 7.598, 2.903], "DD-r²SCAN": [7.566, 7.566, 2.892], "r²SCAN": [7.605, 7.605, 2.906]}, "volume_per_atom_Å3": {"HSE06": 10.36, "DD-r²SCAN": 10.24, "r²SCAN": 10.4}, "bulk_modulus_GPa": {"HSE06": 257, "DD-r²SCAN": 269, "r²SCAN": 254}, "elastic_constants_in_HSE06_GPa": {"C11": 439, "C12": 199, "C13": 116, "C33": 571, "C44": 109, "C66": 120}, "band_gap_eV": {"HSE06": 5.78, "DD-r²SCAN": 7.01, "r²SCAN": 4.99}, "gap_under_pressure_meV_per_GPa": {"HSE06": 13.8, "DD-r²SCAN": 14.1, "r²SCAN": 14.4}, "dipole_to_add_per_unit_charge_for_the_conduction_band_in_HSE06_eV": [-4.3, -4.3, 21.1, 0.0, 0.0, 0.0]}, "states": [{"charge": 1, "net_spin_μB": 0, "structure_in_HSE06": {"point_group_within_0.1_Å": "1", "in_words": "One Ge has 3 N at 1.81 to 1.82 Å and 1 C at 1.95 Å, and lies on a site of Si, which in the perfect crystal has 4 neighbours at a mean 1.73 Å. One C has 1 N at 1.64 Å, 2 Si at 1.90 Å and 1 Ge at 1.95 Å, and lies 0.67 Å from a site of N, which in the perfect crystal has 3 neighbours at a mean 1.73 Å. The host's other largest moves are N by 0.59 Å.", "nearest_atoms_Å": ["Ge -0.74 0.56 -0.31", "C 0.73 -0.56 0.31", "N 0.69 -0.53 1.96", "N -0.86 1.60 1.17", "N -0.72 1.51 -1.85", "N -2.19 -0.54 -0.36", "Si 0.48 -2.35 -0.28", "Si 2.37 0.21 -0.28"]}, "Bader_charges_and_volumes_in_HSE06": "Ge +2.10 e and 8.5 Å³; C -1.53 e and 12.6 Å³; the perfect host's N -2.39 e and 15.7 Å³; the perfect host's Si +3.19 e and 3.2 Å³", "elastic_dipole_eV": {"HSE06": [13.8, 15.2, -6.5, -0.4, 1.1, 0.1], "DD-r²SCAN": [14.4, 15.8, -6.9, -0.4, 1.1, 0.1], "r²SCAN": [14.2, 15.7, -6.2, -0.4, 1.1, 0.1]}, "relaxation_volume_Å3": {"HSE06": 5.0, "DD-r²SCAN": 5.0, "r²SCAN": 5.3}, "relaxation_volume_with_the_Fermi_level_at_the_conduction_band_Å3": {"HSE06": 7.2, "DD-r²SCAN": 7.2, "r²SCAN": 7.6}, "slopes_of_the_formation_energy": {"meV_per_%_of_biaxial_strain": {"(0 0 1)": {"HSE06": -317, "DD-r²SCAN": -329, "r²SCAN": -324}}, "meV_per_%_of_strain_under_uniaxial_stress": {"[1 0 0]": {"HSE06": -82, "DD-r²SCAN": -85, "r²SCAN": -83}, "[1 1 0]": {"HSE06": -97, "DD-r²SCAN": -101, "r²SCAN": -100}, "[0 1 0]": {"HSE06": -95, "DD-r²SCAN": -99, "r²SCAN": -98}}}}, {"charge": 0, "net_spin_μB": 1, "structure_in_HSE06": {"point_group_within_0.04_Å": "m", "in_words": "One Ge has 3 N at 1.82 Å and 1 C at 1.86 Å, and lies on a site of Si, which in the perfect crystal has 4 neighbours at a mean 1.73 Å. One C has 2 Si at 1.80 Å and 1 Ge at 1.86 Å, and lies on a site of N, which in the perfect crystal has 3 neighbours at a mean 1.73 Å. The largest moments, in μB, are 0.58 on C.", "nearest_atoms_Å": ["Ge -0.74 0.56 0.00", "C 0.74 -0.56 0.00", "Si 0.47 -2.35 0.00", "Si 2.37 0.21 0.00", "N -0.78 1.55 -1.53", "N -0.78 1.55 1.53", "N -2.21 -0.52 0.00"]}, "Bader_charges_and_volumes_in_HSE06": "Ge +2.12 e and 8.3 Å³; C -1.96 e and 14.7 Å³", "elastic_dipole_eV": {"HSE06": [14.3, 15.7, 7.6, 0.0, 0.0, 0.2], "DD-r²SCAN": [14.7, 16.1, 7.9, 0.0, 0.0, 0.1], "r²SCAN": [14.2, 15.6, 7.4, 0.0, 0.0, 0.1]}, "relaxation_volume_Å3": {"HSE06": 7.9, "DD-r²SCAN": 7.8, "r²SCAN": 7.9}, "slopes_of_the_formation_energy": {"meV_per_%_of_biaxial_strain": {"(0 0 1)": {"HSE06": -269, "DD-r²SCAN": -276, "r²SCAN": -269}}, "meV_per_%_of_strain_under_uniaxial_stress": {"[1 0 0]": {"HSE06": -68, "DD-r²SCAN": -70, "r²SCAN": -68}, "[1 1 0]": {"HSE06": -84, "DD-r²SCAN": -86, "r²SCAN": -84}, "[0 1 0]": {"HSE06": -80, "DD-r²SCAN": -83, "r²SCAN": -81}}}}, {"charge": -1, "net_spin_μB": 0, "structure_in_HSE06": {"point_group_within_0.1_Å": "1", "in_words": "One Ge has 1 C at 1.80 Å and 3 N at 1.84 to 1.85 Å, and lies on a site of Si, which in the perfect crystal has 4 neighbours at a mean 1.73 Å. One C has 2 Si at 1.73 Å and 1 Ge at 1.80 Å, and lies on a site of N, which in the perfect crystal has 3 neighbours at a mean 1.73 Å.", "nearest_atoms_Å": ["Ge 0.00 0.49 0.76", "C 0.01 -0.49 -0.76", "Si 0.01 0.52 -2.16", "Si 0.22 -2.20 -0.69", "N 0.05 -0.47 2.33", "N 1.45 1.64 0.79", "N -1.45 1.64 0.82"]}, "Bader_charges_and_volumes_in_HSE06": "Ge +2.09 e and 8.4 Å³; C -2.50 e and 17.9 Å³", "elastic_dipole_eV": {"HSE06": [6.5, 15.6, 14.9, -0.3, 0.0, 0.0], "DD-r²SCAN": [6.6, 16.2, 15.3, -0.3, 0.0, 0.1], "r²SCAN": [6.5, 15.8, 14.7, -0.3, 0.0, 0.1]}, "relaxation_volume_Å3": {"HSE06": 7.6, "DD-r²SCAN": 7.5, "r²SCAN": 7.7}, "relaxation_volume_with_the_Fermi_level_at_the_conduction_band_Å3": {"HSE06": 5.4, "DD-r²SCAN": 5.3, "r²SCAN": 5.4}, "slopes_of_the_formation_energy": {"meV_per_%_of_biaxial_strain": {"(0 0 1)": {"HSE06": -160, "DD-r²SCAN": -166, "r²SCAN": -165}}, "meV_per_%_of_strain_under_uniaxial_stress": {"[1 0 0]": {"HSE06": 18, "DD-r²SCAN": 21, "r²SCAN": 18}, "[1 1 0], [0 1 0]": {"HSE06": -78, "DD-r²SCAN": -82, "r²SCAN": -81}}}}], "levels": [{"transition": "(+1/0)", "above_the_valence_band_eV": {"HSE06": 1.22, "DD-r²SCAN": 1.51, "r²SCAN": 0.38}, "growth_of_its_distance_from_the_valence_band_meV_per_GPa": {"HSE06": 18, "DD-r²SCAN": 18, "r²SCAN": 16}, "growth_of_its_distance_from_the_conduction_band_meV_per_GPa": {"HSE06": -4, "DD-r²SCAN": -4, "r²SCAN": -2}}, {"transition": "(0/-1)", "notes": ["These charges' lowest forms are different centres, on unlike sites, along unlike axes or with their parts exchanged. So this level and its shifts hold only if the defect can move from one to the other."], "above_the_valence_band_eV": {"HSE06": 2.04, "DD-r²SCAN": 2.68, "r²SCAN": 1.5}, "growth_of_its_distance_from_the_valence_band_meV_per_GPa": {"HSE06": -2, "DD-r²SCAN": -2, "r²SCAN": -1}, "growth_of_its_distance_from_the_conduction_band_meV_per_GPa": {"HSE06": 16, "DD-r²SCAN": 16, "r²SCAN": 16}}], "agreement_of_the_methods": "Each of the defect's volumes and slopes has 3 methods. Of the 19 that aren't close to zero, they agree on every sign, and their range is a median 4% of the largest size. They agree on the order of the charges' volumes.", "series_in_HSE06": {"hydrostatic_pressure": {"volume_change_%": [-1.5, 0.0, 1.5], "pressure_GPa": [3.96, 0.0, -3.74], "band_gap_eV": [5.837, 5.784, 5.731], "charge_+1": {"change_in_formation_energy_meV": [120, 0, -122], "the_same_at_the_conduction_band_meV": [173, 0, -175], "mean_distance_from_Ge_to_its_3_nearest_N_Å": [1.808, 1.816, 1.824], "mean_distance_from_C_to_its_1_nearest_N_Å": [1.633, 1.644, 1.654]}, "charge_0": {"change_in_formation_energy_meV": [193, 0, -189], "mean_distance_from_Ge_to_its_3_nearest_N_Å": [1.814, 1.823, 1.831], "mean_distance_from_C_to_its_2_nearest_Si_Å": [1.792, 1.801, 1.81]}, "charge_-1": {"change_in_formation_energy_meV": [185, 0, -182], "mean_distance_from_Ge_to_its_1_nearest_C_Å": [1.793, 1.8, 1.808], "mean_distance_from_C_to_its_2_nearest_Si_Å": [1.723, 1.73, 1.737]}, "(+1/0)_above_the_valence_band_eV": [1.297, 1.224, 1.157], "(0/-1)_between_different_centres_above_the_valence_band_eV": [2.035, 2.043, 2.05]}, "biaxial_strain_on_(0 0 1)": {"strain_%": [-2.0, -1.0, 0.0, 1.0, 2.0], "stress_GPa": [-12.24, -6.02, 0.0, 5.8, 11.34], "volume_change_per_unit_strain": 1.59, "band_gap_eV": [5.433, 5.61, 5.784, 5.918, 5.763], "rise_of_the_valence_top_beyond_its_mean_slope_meV": [2, 1, 0, 1, 4], "charge_+1": {"change_in_formation_energy_meV": [597, 309, 0, -327, -668], "the_same_at_the_conduction_band_meV": [246, 135, 0, -193, -689], "mean_distance_from_Ge_to_its_3_nearest_N_Å": [1.802, 1.809, 1.816, 1.823, 1.83], "mean_distance_from_C_to_its_1_nearest_N_Å": [1.627, 1.636, 1.644, 1.65, 1.654]}, "charge_0": {"change_in_formation_energy_meV": [535, 268, 0, -270, -539], "mean_distance_from_Ge_to_its_3_nearest_N_Å": [1.808, 1.815, 1.823, 1.83, 1.838], "mean_distance_from_C_to_its_2_nearest_Si_Å": [1.776, 1.788, 1.801, 1.815, 1.828]}, "charge_-1": {"change_in_formation_energy_meV": [317, 160, 0, -160, -323], "mean_distance_from_Ge_to_its_1_nearest_C_Å": [1.79, 1.795, 1.8, 1.805, 1.81], "mean_distance_from_C_to_its_2_nearest_Si_Å": [1.716, 1.723, 1.73, 1.737, 1.744]}, "(+1/0)_above_the_valence_band_eV": [1.162, 1.184, 1.224, 1.281, 1.353], "(0/-1)_between_different_centres_above_the_valence_band_eV": [1.825, 1.934, 2.043, 2.152, 2.259]}, "uniaxial_stress_along_[1 0 0]_unless_another_is_named": {"strain_%": [-1.0, 0.0, 1.0], "stress_GPa": [-3.38, 0.0, 3.43], "volume_change_per_unit_strain": 0.46, "band_gap_eV": [5.732, 5.784, 5.831], "charge_+1": {"direction": ["[1 0 0]", null, "[1 1 0]"], "change_in_formation_energy_meV": [80, 0, -99], "the_same_at_the_conduction_band_meV": [28, 0, -52], "mean_distance_from_Ge_to_its_3_nearest_N_Å": [1.815, 1.816, 1.819], "mean_distance_from_C_to_its_1_nearest_N_Å": [1.642, 1.644, 1.646]}, "charge_0": {"direction": ["[1 0 0]", null, "[1 1 0]"], "change_in_formation_energy_meV": [66, 0, -86], "mean_distance_from_Ge_to_its_3_nearest_N_Å": [1.822, 1.823, 1.826], "mean_distance_from_C_to_its_2_nearest_Si_Å": [1.798, 1.801, 1.807]}, "charge_-1": {"direction": ["[1 0 0]", null, "[0 1 0]"], "change_in_formation_energy_meV": [-22, 0, -81], "mean_distance_from_Ge_to_its_1_nearest_C_Å": [1.801, 1.8, 1.804], "mean_distance_from_C_to_its_2_nearest_Si_Å": [1.731, 1.73, 1.734]}, "(+1/0)_above_the_valence_band_eV": [1.21, 1.224, 1.238], "(0/-1)_between_different_centres_above_the_valence_band_eV": [1.955, 2.043, 2.048]}}, "run_times": ["HSE06 relaxation and search for lower states of the perfect supercell, in the DFT code (168 atoms): 25 s on one H200.", "HSE06 relaxation and search for lower states, in the DFT code, 3 runs (168 atoms): 24 to 25 s each on one H100.", "HSE06 relaxations and searches for lower states under strain of the perfect supercell, in the DFT code, 4 runs (168 atoms): 36 to 72 s each on one H200.", "HSE06 relaxations and searches for lower states under strain of the perfect supercell, in the DFT code (168 atoms): 38 s on one H100.", "HSE06 relaxations and searches for lower states under strain, in the DFT code, 3 runs (168 atoms): 132 to 145 s each on one H100.", "DD-r²SCAN relaxation and search for lower states of the perfect supercell, in the DFT code (168 atoms): 33 s on one H100.", "DD-r²SCAN relaxation and search for lower states, in the DFT code, 3 runs (168 atoms): 29 to 35 s each on one H100.", "r²SCAN relaxation and search for lower states of the perfect supercell, in the DFT code (168 atoms): 95 s on 8 vCPUs (AMD EPYC).", "r²SCAN relaxation and search for lower states, in the DFT code, 3 runs (168 atoms): 129 to 216 s each on 8 vCPUs (AMD EPYC 9755)."]}